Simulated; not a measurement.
{"series": "Paramagnetic pairs with Se on a site of Si in silicon, at the charge 0", "what_changes": "its partner (a small v is a vacancy)", "about": "These values are gathered from the members' own records, and the series may have further members that aren't given here. A pair of members is compared in the methods that have both. The methods disagree on it if two put it in opposite orders, each by more than any stated margin, and it's otherwise too close to tell if one is within that margin. Signs are counted likewise. A percentage is null where the mean size is within the margin. Agreement between methods doesn't show that they're right.", "quantities": [{"quantity": "the principal hyperfine coupling of ²⁹Si, for the shell and along the axis where it's largest in HSE06, in MHz", "methods_and_checks": ["These are calculated by DFT in VASP, in HSE06, a dielectric-dependent PBE0, r²SCAN and PBEsol, all at HSE06's static structure, with no spin–orbit coupling. Even in the hybrids, a small isotropic part can be off by tens of per cent or more for that reason, as each record's tests on radicals show. Each cell has one k-point. For the same spin density a coupling goes as 1/S. Against measured couplings, HSE06's median error in size was 7% for nuclei other than transition-metal guests' own, which passed our check, and 39% for those, which missed it: d³ and d⁵ ions were too small, and the d⁷ and d⁸ ions of Co, Ni and Cu too large."], "members": [{"member": "Al_Si, S = 1/2", "note": "its spin is spread widely. In PBEsol this coupling differs between the one k-point and a mesh by 15% of the larger.", "HSE06": -55.1, "DD-PBE0": -48.5, "r²SCAN": -65.1, "PBEsol": -39.7}, {"member": "As_Si, S = 1/2", "note": "its spin is spread widely. In PBEsol this coupling differs between the one k-point and a mesh by 17% of the larger.", "HSE06": -50.6, "DD-PBE0": -44.1, "r²SCAN": -58.8, "PBEsol": -35.2}, {"member": "Au_Si, S = 1/2", "note": "its one k-point may be rough; its own record has a further note. The energy changes little in HSE06 as the spin is shared otherwise among its atoms, so a real centre may share it otherwise, or show an average. In PBEsol this coupling differs between the one k-point and a mesh by 26% of the larger.", "HSE06": -235.0, "DD-PBE0": -206.0, "r²SCAN": -227.0, "PBEsol": -133.0}, {"member": "B_Si, S = 1/2", "note": "its spin is spread widely. In PBEsol this coupling differs between the one k-point and a mesh by 19% of the larger.", "HSE06": -44.6, "DD-PBE0": -40.4, "r²SCAN": -54.0, "PBEsol": -34.3}, {"member": "Bi_Si, S = 1/2", "note": "its spin is spread widely. In PBEsol this coupling differs between the one k-point and a mesh by 17% of the larger.", "HSE06": -44.5, "DD-PBE0": -37.9, "r²SCAN": -53.6, "PBEsol": -29.9}, {"member": "Cl_i, S = 1/2", "note": "its one k-point may be rough; its spin is spread widely. In PBEsol this coupling differs between the one k-point and a mesh by 25% of the larger.", "HSE06": -22.1, "DD-PBE0": -22.7, "r²SCAN": -21.8, "PBEsol": -24.8}, {"member": "F_i, S = 1/2", "note": "its one k-point may be rough; its spin is spread widely. In PBEsol this coupling differs between the one k-point and a mesh by 18% of the larger.", "HSE06": -20.8, "DD-PBE0": -19.9, "r²SCAN": -19.3, "PBEsol": -20.0}, {"member": "Ga_Si, S = 1/2", "note": "its spin is spread widely. In PBEsol this coupling differs between the one k-point and a mesh by 16% of the larger.", "HSE06": -48.7, "DD-PBE0": -43.0, "r²SCAN": -57.5, "PBEsol": -35.3}, {"member": "H_i, S = 1/2", "note": "its spin is spread widely. In PBEsol this coupling differs between the one k-point and a mesh by 14% of the larger.", "HSE06": -38.9}, {"member": "In_Si, S = 1/2", "note": "its spin is spread widely. In PBEsol this coupling differs between the one k-point and a mesh by 14% of the larger.", "HSE06": -57.0, "DD-PBE0": -49.9, "r²SCAN": -66.8, "PBEsol": -40.4}, {"member": "N_Si, S = 1/2", "note": "its one k-point may be rough; its spin is spread widely. In PBEsol this coupling differs between the one k-point and a mesh by 25% of the larger.", "HSE06": -24.1}, {"member": "Pt_Si, S = 1", "note": "another state is close; its one k-point may be rough; the PAW file's error in its metal's a is large. In PBEsol this coupling differs between the one k-point and a mesh by 56% of the larger.", "HSE06": -81.3, "DD-PBE0": -67.9, "r²SCAN": -73.0}, {"member": "Sb_Si, S = 1/2", "note": "its spin is spread widely. In PBEsol this coupling differs between the one k-point and a mesh by 15% of the larger.", "HSE06": -44.3, "DD-PBE0": -38.1, "r²SCAN": -53.1, "PBEsol": -30.2}, {"member": "v_Si, S = 1", "note": "another state is close", "HSE06": -273.0, "DD-PBE0": -249.0, "r²SCAN": -278.0, "PBEsol": -226.0}]}]}